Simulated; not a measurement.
{"formula": "Mg3Rh3Si8", "space_group": "F-43m", "property": "Bader charges", "method": {"name": "r²SCAN, with Bader's analysis of the density", "program": "our DFT code", "known_error": "In our tests on over 100 crystals, our DFT code's and VASP's mean charges of an element differed by 0.01 e in the median, and by about 0.3 e at most, in perchlorates, where our DFT code's match a calculation with all the electrons."}, "notes": ["Sites are numbered by element in the order of the structure's list, and are given only where an element's atoms differ by 0.05 e or more.", "A Bader charge is not an oxidation state: in a salt it's usually smaller, and in an alloy it also counts how the atoms share the space.", "Our own script averages the atoms' charges, and gives any maximum of the density on a bond between two like atoms of a non-metal or metalloid to those atoms.", "Electrons between the atoms, as in an electride, count as an atom's unless the density has a maximum there."], "structure": {"cell": {"a": 12.17}, "sites": [["Mg", "4a", 0, 0, 0], ["Mg", "4c", 0.25, 0.25, 0.25], ["Mg", "16e", 0.6497, 0.6497, 0.6497], ["Rh", "24f", 0.2551, 0, 0], ["Si", "16e", 0.4269, 0.4269, 0.4269], ["Si", "48h", 0.1799, 0.1799, 0.0304]], "relaxed_in": "r²SCAN", "starting_structure": "a guess, made by putting other elements into another crystal's structure, and relaxing or resizing it with learned potentials"}, "values": {"mean_charges_e": {"Mg": 1.55, "Rh": -1.63, "Si": 0.06}, "charges_of_unlike_sites_e": {"Mg1": 1.67, "Mg2": 1.61, "Mg3": 1.5, "Si1": 0.31, "Si2": -0.02}, "mean_basin_volumes_Å3": {"Mg": 7.2, "Rh": 21.9, "Si": 16.8}, "electrons_outside_the_atoms_per_formula_unit": 0.24}, "ground_state": {"method": "r²SCAN", "program": "our DFT code", "energy_above_hull_meV_per_atom": 39, "magnetic_order": "none"}, "notes_on_the_results": {"notes": ["The density has maxima away from the nuclei, whose 0.24 electrons per formula unit belong to no atom.", "The remaining notes are on the crystal's structure and ground state.", "The ground state's Fermi level lies about 0.4 eV below a gap of about 0.3 eV, with 2 holes between them for every 28 atoms."]}, "run_times": {"this_property": ["Our DFT code, r²SCAN single point with Bader charges (28 atoms, 6×6×6 k-mesh): 24 s on 16 vCPUs (AMD EPYC)."]}}